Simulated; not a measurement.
{"series": "Wet etching by HF with acetic acid, with 3 further water molecules: MH₂ with two M′H₃ groups, one of which leaves", "what_changes": "the elements M and M′", "about": "These values are gathered from the members' own records, and the series may have further members that aren't given here. A pair of members is compared in the methods that have both. The methods disagree on it if two put it in opposite orders, each by more than any stated margin, and it's otherwise too close to tell if one is within that margin. Signs are counted likewise. A percentage is null where the mean size is within the margin. Agreement between methods doesn't show that they're right.", "quantities": [{"quantity": "the free-energy barrier at 25 °C, in kJ/mol, as the largest rise from the separate reactants, their complex or an intermediate", "methods_and_checks": ["Each cluster is a free molecule, whose name gives the bond that breaks after a dash, or as atoms 1 and 2 of its SMILES, and one step's rate isn't a film's etch rate. The functionals' values are def2-TZVPD single points by PySCF 2.15.1, in SMD water unless another continuum is named, on B3LYP-D4's structures, which a learned potential proposed, and with B3LYP-D4's vibrations. Any CCSD(T) is Psi4 1.11's DLPNO, with MP2's correction to the basis limit and ωB97M-V's solvation. The separate reactants are the cluster alone, and the etchant with its waters, each at 1 mol/L but for water, which is pure. Every method's barrier is along the path whose top is the lowest found by ωB97M-V, though it may start from a minimum beside that path, and every method's highest free energy is on that same path, which needn't be the lowest by the other methods. These calculations missed their check against measurements. ωB97M-V's barriers are 13 kJ/mol (17%) off on average for molecules in water, and order 49 of 53 clearly different pairs rightly, but its differences are about as far off as the measured ones are large. Against films' etch rates it's 27 kJ/mol (30%) off for Si, Ge and their compounds, and 44 (54%) too low for metals' oxides. It orders only 24 of 35 clear pairs of films rightly, and wrongly makes nitride faster than silica in dilute HF, and Ge slower than Si in H₂O₂.", "The etchant's parts start together, and the cost of bringing them together from a dilute bath is left out."], "members": [{"member": "SiH₂(SiH₃)–SiH₃", "note": "Associative. Its zero leaves out the coming together of C₂H₄O₂ and HF from a dilute bath, whose free energy is +5 kJ/mol by ωB97M-V at 1 mol/L, from three waters round each.", "ωB97M-V": 102.3, "PBE0-D3(BJ)": 108.6, "r²SCAN-D4": 102.1, "LC-ωPBE-D3(BJ)": 113.3, "ωB97M-V in C-PCM": 113.1}, {"member": "SiH₂(GeH₃)–GeH₃", "note": "Associative. Its zero leaves out the coming together of C₂H₄O₂ and HF from a dilute bath, whose free energy is +5 kJ/mol by ωB97M-V at 1 mol/L, from three waters round each.", "ωB97M-V": 89.8, "PBE0-D3(BJ)": 98.9, "r²SCAN-D4": 94.5, "LC-ωPBE-D3(BJ)": 111.2, "ωB97M-V in C-PCM": 107.3}, {"member": "GeH₂(SiH₃)–SiH₃", "note": "Direct. Its zero leaves out the coming together of C₂H₄O₂ and HF from a dilute bath, whose free energy is +5 kJ/mol by ωB97M-V at 1 mol/L, from three waters round each.", "ωB97M-V": 167.1, "PBE0-D3(BJ)": 167.2, "r²SCAN-D4": 161.4, "LC-ωPBE-D3(BJ)": 173.4, "ωB97M-V in C-PCM": 181.1}, {"member": "GeH₂(GeH₃)–GeH₃", "note": "Direct. Its zero leaves out the coming together of C₂H₄O₂ and HF from a dilute bath, whose free energy is +5 kJ/mol by ωB97M-V at 1 mol/L, from three waters round each.", "ωB97M-V": 156.1, "PBE0-D3(BJ)": 160.1, "r²SCAN-D4": 151.9, "LC-ωPBE-D3(BJ)": 165.7, "ωB97M-V in C-PCM": 171.3}], "agreement": {"margin": 4.0, "all methods": {"on_each_member's_sign": {"agree": 4, "disagree": 0}, "on_each_pair's_order": {"agree": 5, "disagree": 0, "too_close_to_tell": 1}}, "PBE0-D3(BJ) against ωB97M-V": {"on_each_member's_sign": {"agree": 4, "disagree": 0}, "on_each_pair's_order": {"agree": 6, "disagree": 0}, "mean_difference": 4.88, "mean_absolute_difference_as_percent_of_the_mean_size": 3.8, "mean_absolute_difference_in_changes_between_members_as_percent_of_their_mean_size": 10.3}, "r²SCAN-D4 against ωB97M-V": {"on_each_member's_sign": {"agree": 4, "disagree": 0}, "on_each_pair's_order": {"agree": 6, "disagree": 0}, "mean_difference": -1.35, "mean_absolute_difference_as_percent_of_the_mean_size": 2.9, "mean_absolute_difference_in_changes_between_members_as_percent_of_their_mean_size": 12.3}, "LC-ωPBE-D3(BJ) against ωB97M-V": {"on_each_member's_sign": {"agree": 4, "disagree": 0}, "on_each_pair's_order": {"agree": 5, "disagree": 0, "too_close_to_tell": 1}, "mean_difference": 12.1, "mean_absolute_difference_as_percent_of_the_mean_size": 9.4, "mean_absolute_difference_in_changes_between_members_as_percent_of_their_mean_size": 16.3}, "ωB97M-V in C-PCM against ωB97M-V": {"on_each_member's_sign": {"agree": 4, "disagree": 0}, "on_each_pair's_order": {"agree": 6, "disagree": 0}, "mean_difference": 14.4, "mean_absolute_difference_as_percent_of_the_mean_size": 11.2, "mean_absolute_difference_in_changes_between_members_as_percent_of_their_mean_size": 7.5}}}, {"quantity": "the path's highest free energy above the separate reactants at 25 °C, in kJ/mol", "methods_and_checks": ["Each cluster is a free molecule, whose name gives the bond that breaks after a dash, or as atoms 1 and 2 of its SMILES, and one step's rate isn't a film's etch rate. The functionals' values are def2-TZVPD single points by PySCF 2.15.1, in SMD water unless another continuum is named, on B3LYP-D4's structures, which a learned potential proposed, and with B3LYP-D4's vibrations. Any CCSD(T) is Psi4 1.11's DLPNO, with MP2's correction to the basis limit and ωB97M-V's solvation. The separate reactants are the cluster alone, and the etchant with its waters, each at 1 mol/L but for water, which is pure. Every method's barrier is along the path whose top is the lowest found by ωB97M-V, though it may start from a minimum beside that path, and every method's highest free energy is on that same path, which needn't be the lowest by the other methods. These calculations missed their check against measurements. ωB97M-V's barriers are 13 kJ/mol (17%) off on average for molecules in water, and order 49 of 53 clearly different pairs rightly, but its differences are about as far off as the measured ones are large. Against films' etch rates it's 27 kJ/mol (30%) off for Si, Ge and their compounds, and 44 (54%) too low for metals' oxides. It orders only 24 of 35 clear pairs of films rightly, and wrongly makes nitride faster than silica in dilute HF, and Ge slower than Si in H₂O₂.", "The etchant's parts start together, and the cost of bringing them together from a dilute bath is left out."], "members": [{"member": "SiH₂(SiH₃)–SiH₃", "ωB97M-V": 102.3, "PBE0-D3(BJ)": 108.6, "r²SCAN-D4": 102.1, "LC-ωPBE-D3(BJ)": 113.3, "ωB97M-V in C-PCM": 113.1}, {"member": "SiH₂(GeH₃)–GeH₃", "ωB97M-V": 89.8, "PBE0-D3(BJ)": 98.9, "r²SCAN-D4": 94.5, "LC-ωPBE-D3(BJ)": 111.2, "ωB97M-V in C-PCM": 107.3}, {"member": "GeH₂(SiH₃)–SiH₃", "ωB97M-V": 167.1, "PBE0-D3(BJ)": 167.2, "r²SCAN-D4": 161.4, "LC-ωPBE-D3(BJ)": 173.4, "ωB97M-V in C-PCM": 181.1}, {"member": "GeH₂(GeH₃)–GeH₃", "ωB97M-V": 156.1, "PBE0-D3(BJ)": 160.1, "r²SCAN-D4": 151.9, "LC-ωPBE-D3(BJ)": 165.7, "ωB97M-V in C-PCM": 171.3}], "agreement": {"margin": 4.0, "all methods": {"on_each_member's_sign": {"agree": 4, "disagree": 0}, "on_each_pair's_order": {"agree": 5, "disagree": 0, "too_close_to_tell": 1}}, "PBE0-D3(BJ) against ωB97M-V": {"on_each_member's_sign": {"agree": 4, "disagree": 0}, "on_each_pair's_order": {"agree": 6, "disagree": 0}, "mean_difference": 4.88, "mean_absolute_difference_as_percent_of_the_mean_size": 3.8, "mean_absolute_difference_in_changes_between_members_as_percent_of_their_mean_size": 10.3}, "r²SCAN-D4 against ωB97M-V": {"on_each_member's_sign": {"agree": 4, "disagree": 0}, "on_each_pair's_order": {"agree": 6, "disagree": 0}, "mean_difference": -1.35, "mean_absolute_difference_as_percent_of_the_mean_size": 2.9, "mean_absolute_difference_in_changes_between_members_as_percent_of_their_mean_size": 12.3}, "LC-ωPBE-D3(BJ) against ωB97M-V": {"on_each_member's_sign": {"agree": 4, "disagree": 0}, "on_each_pair's_order": {"agree": 5, "disagree": 0, "too_close_to_tell": 1}, "mean_difference": 12.1, "mean_absolute_difference_as_percent_of_the_mean_size": 9.4, "mean_absolute_difference_in_changes_between_members_as_percent_of_their_mean_size": 16.3}, "ωB97M-V in C-PCM against ωB97M-V": {"on_each_member's_sign": {"agree": 4, "disagree": 0}, "on_each_pair's_order": {"agree": 6, "disagree": 0}, "mean_difference": 14.4, "mean_absolute_difference_as_percent_of_the_mean_size": 11.2, "mean_absolute_difference_in_changes_between_members_as_percent_of_their_mean_size": 7.5}}}]}